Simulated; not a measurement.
{"series": "Defects on a site of Hf in zircon-type HfSiO4, at the charge +1", "what_changes": "the guest", "about": "These values are gathered from the members' own records, and the series may have further members that aren't given here. A pair of members is compared in the methods that have both. The methods disagree on it if two put it in opposite orders, each by more than any stated margin, and it's otherwise too close to tell if one is within that margin. Signs are counted likewise. A percentage is null where the mean size is within the margin. Agreement between methods doesn't show that they're right.", "quantities": [{"quantity": "the relaxation volume with the Fermi level tied to the conduction band's edge, in Å³", "methods_and_checks": ["Plane-wave PAW DFT, from supercells' stresses, with each method on its own lattice. Against measurements, and as a share of their mean size, HSE06 missed the volumes of 12 dopants in Si, Ge, GaAs and diamond by 20% on average, the pressure shifts of 16 levels in Si, Ge, GaAs and InP by 19%, and the traceless dipoles of 6 defects in Si and diamond by 26%, with every clear sign right. Most of those levels' shifts are largely the band's own. No other host was checked, and so no oxide or nitride."], "members": [{"member": "Bi on a site of Hf", "HSE06": 5.5, "DD-r²SCAN": 4.6, "r²SCAN": 6.7}, {"member": "Ge on a site of Hf", "HSE06": -3.4, "DD-r²SCAN": -3.7, "HSEsol": -4.0}, {"member": "La on a site of Hf", "HSE06": 23.3, "DD-r²SCAN": 23.3, "HSEsol": 22.1}, {"member": "Sb on a site of Hf", "HSE06": -0.7, "DD-r²SCAN": -1.3, "r²SCAN": 0.0}, {"member": "Sn on a site of Hf", "HSE06": 3.8, "DD-r²SCAN": 3.5, "HSEsol": 3.3}], "agreement": {"margin": 0.7, "all methods": {"on_each_member's_sign": {"agree": 4, "disagree": 0, "too_close_to_tell": 1}, "on_each_pair's_order": {"agree": 10, "disagree": 0}}, "DD-r²SCAN against HSE06": {"on_each_member's_sign": {"agree": 4, "disagree": 0, "too_close_to_tell": 1}, "on_each_pair's_order": {"agree": 10, "disagree": 0}, "mean_difference": -0.42, "mean_absolute_difference_as_percent_of_the_mean_size": 5.7, "mean_absolute_difference_in_changes_between_members_as_percent_of_their_mean_size": 3.5}, "HSEsol against HSE06": {"on_each_member's_sign": {"agree": 3, "disagree": 0}, "on_each_pair's_order": {"agree": 3, "disagree": 0}, "mean_difference": -0.767, "mean_absolute_difference_as_percent_of_the_mean_size": 7.5, "mean_absolute_difference_in_changes_between_members_as_percent_of_their_mean_size": 2.6}, "r²SCAN against HSE06": {"on_each_member's_sign": {"agree": 1, "disagree": 0, "too_close_to_tell": 1}, "on_each_pair's_order": {"agree": 1, "disagree": 0}, "mean_difference": 0.95, "mean_absolute_difference_as_percent_of_the_mean_size": 30.6, "mean_absolute_difference_in_changes_between_members_as_percent_of_their_mean_size": 8.1}}}]}